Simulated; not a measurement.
{"series": "Adsorption of CF2 on monoclinic HfO₂(-111)", "what_changes": "how the surface is ended", "about": "These values are gathered from the members' own records, and the series may have further members that aren't given here. A pair of members is compared in the methods that have both. The methods disagree on it if two put it in opposite orders, each by more than any stated margin, and it's otherwise too close to tell if one is within that margin. Signs are counted likewise. A percentage is null where the mean size is within the margin. Agreement between methods doesn't show that they're right.", "quantities": [{"quantity": "adsorption energy, in eV", "methods_and_checks": ["Plane-wave PAW DFT, with one adsorbate in a periodic slab's cell. A learned potential proposed the poses, r²SCAN+rVV10 relaxed the best, and the other functionals took its lowest structure, which they relaxed again on metals and left as it was elsewhere, so another form may be lower in them. Each value is for the lowest structure found in which the adsorbate stays whole, counted from the clean slab and the free adsorbate, and is negative for binding. A member that reacted in every start, or in effect in its lowest structure, is missing. Reactions weren't searched for and no barrier was calculated, so a member with no remark on a lower product may be only metastable too. Members can also differ in their cell, as each one's coverage shows, and unlike surfaces in their slab's thickness and in how fully they're ended."], "members": [{"member": "bare monoclinic HfO₂(-111)", "note": "0.8 per nm²; C bonded to the surface's Hf at 2.23 Å; the search also met a lower product of a reaction, at -3.41 eV in r²SCAN+rVV10; its class is unchecked against measurements", "r²SCAN+rVV10": -1.99, "rev-vdW-DF2": -1.75, "RPBE-D3": -1.48, "HSE06-D3": -2.03, "ωB97M-V": -1.8}, {"member": "chlorinated monoclinic HfO₂(-111), with 2.3 terminal Cl and 6.9 bridging Cl per nm²", "note": "0.8 per nm²; C bonded to the surface's Hf at 2.41 Å; the search also met a lower product of a reaction, at -1.00 eV in r²SCAN+rVV10; its class is unchecked against measurements", "r²SCAN+rVV10": -0.45, "rev-vdW-DF2": -0.33, "RPBE-D3": -0.04, "HSE06-D3": -0.3, "ωB97M-V": -0.18}, {"member": "fluorinated monoclinic HfO₂(-111), with 18.3 F per nm²", "note": "0.8 per nm²; C bonded to the surface's Hf at 2.49 Å; counted from a metastable form of the clean slab; its class is unchecked against measurements", "r²SCAN+rVV10": -1.03, "rev-vdW-DF2": -0.79, "RPBE-D3": -0.49, "HSE06-D3": -0.88, "ωB97M-V": -0.91}, {"member": "hydroxylated monoclinic HfO₂(-111), with 2.3 terminal OH and 2.3 bridging OH per nm²", "note": "0.8 per nm²; C bonded to the surface's Hf at 2.35 Å, with 1 Hf–O bond of the slab opened; the search also met a lower product of a reaction, at -2.97 eV in r²SCAN+rVV10; its class is unchecked against measurements", "r²SCAN+rVV10": -1.73, "rev-vdW-DF2": -1.45, "RPBE-D3": -1.11, "HSE06-D3": -1.63, "ωB97M-V": -1.55}, {"member": "hydroxylated monoclinic HfO₂(-111), with 2.3 terminal OH, 2.3 bridging OH and 2.3 H₂O per nm²", "note": "0.8 per nm²; C bonded to the surface's Hf at 2.36 Å, with 1 Hf–O bond of the slab opened; the search also met a lower product of a reaction, at -2.27 eV in r²SCAN+rVV10; its class is unchecked against measurements", "r²SCAN+rVV10": -1.62, "rev-vdW-DF2": -1.32, "RPBE-D3": -0.93, "HSE06-D3": -1.46, "ωB97M-V": -1.46}], "agreement": {"margin": 0.05, "all methods": {"on_each_member's_sign": {"agree": 4, "disagree": 0, "too_close_to_tell": 1}, "on_each_pair's_order": {"agree": 10, "disagree": 0}}, "rev-vdW-DF2 against r²SCAN+rVV10": {"on_each_member's_sign": {"agree": 5, "disagree": 0}, "on_each_pair's_order": {"agree": 10, "disagree": 0}, "mean_difference": 0.236, "mean_absolute_difference_as_percent_of_the_mean_size": 17.3, "mean_absolute_difference_in_changes_between_members_as_percent_of_their_mean_size": 10.6}, "RPBE-D3 against r²SCAN+rVV10": {"on_each_member's_sign": {"agree": 4, "disagree": 0, "too_close_to_tell": 1}, "on_each_pair's_order": {"agree": 10, "disagree": 0}, "mean_difference": 0.554, "mean_absolute_difference_as_percent_of_the_mean_size": 40.6, "mean_absolute_difference_in_changes_between_members_as_percent_of_their_mean_size": 17.7}, "HSE06-D3 against r²SCAN+rVV10": {"on_each_member's_sign": {"agree": 5, "disagree": 0}, "on_each_pair's_order": {"agree": 10, "disagree": 0}, "mean_difference": 0.104, "mean_absolute_difference_as_percent_of_the_mean_size": 8.8, "mean_absolute_difference_in_changes_between_members_as_percent_of_their_mean_size": 11.9}, "ωB97M-V against r²SCAN+rVV10": {"on_each_member's_sign": {"agree": 5, "disagree": 0}, "on_each_pair's_order": {"agree": 10, "disagree": 0}, "mean_difference": 0.184, "mean_absolute_difference_as_percent_of_the_mean_size": 13.5, "mean_absolute_difference_in_changes_between_members_as_percent_of_their_mean_size": 8.7}}}]}